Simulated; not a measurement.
{"material": "P4₂/nmc HgI₂(001) on C2/c LiTa₃O₈(010)", "family": "junctions of semiconductors and insulators", "design": {"substrate": "LiTa3O8", "film": "HgI2", "fit": 1}, "method": "One abrupt interface between two stoichiometric slabs in vacuum, at 0 K, with the film strained to the substrate. Indices are on the axes of each space group's standard setting. Each crystal was relaxed beforehand in r²SCAN+rVV10 in VASP. The learned potential PET-MAD ranked its faces and endings, and with D3 chose the arrangement, and but for magnetic metals and some other magnets set the film's thinning and inner displacements and each slab's far face, which DFT holds as they are. r²SCAN+rVV10 in our DFT code (PAW, 480 eV, dipole correction) relaxed up to 6 Å on each side of the interface, and the same atoms of each slab alone, for up to three pairs of endings. The values are those of the pair with the highest work of separation less the cost of its two cuts, which is the potential's less what the bare slabs gain in DFT. Band edges are those of the unstrained bulk crystals in HSE06, plus any spin–orbit shift from r²SCAN in VASP, lined up by the atoms' potentials in each slab's middle, and followed to the interface along any field there.", "check_against_measurements": {"summary": "The valence offsets were compared with published measurements on 103 pairs, whatever face was measured, and the conduction offsets on 40, many of them derived from measured gaps. They were 0.91 and 0.93 eV off (root mean square). Half of the valence offsets were within 0.38 eV, but 19 missed by over 1 eV, and the worst by 3.9 eV. Sorted afterwards, those with a face that is said to be made neutral by a partly filled plane, or with a warning of a field, did no better than predicting no change, and those with a gap of over 6 eV were about 1.2 eV off. The work and the dipole are unchecked. About a fifth of the library was added after this comparison: most of its magnets, ordered alloys and semimetals, every crystal of over 24 atoms, and those with Pr, Nd or a noble gas.", "properties": {"valence offset": {"bar": "missed, with a mean error in a change of 0.92 eV, against a bar of 0.35 and 1.76 for predicting no change", "least_change_taken_as_resolved": "0.95 eV"}, "conduction offset": {"bar": "missed, with a mean error in a change of 0.70 eV, against a bar of 0.35 and 1.42 for predicting no change", "least_change_taken_as_resolved": "0.95 eV"}}}, "warnings": ["Nothing tests how far the two crystals would react in time, or whether this interface could be grown. Other faces, endings or oxygen contents can give very different values."], "caution": "Some of these results are doubtful; see the notes after them.", "substrate": {"formula": "LiTa3O8", "space_group": "C2/c", "lattice_lengths_A": [9.385, 11.5, 5.027], "face": "(010)", "cells_in_the_ending": 1, "outer_planes_before_relaxing": "O₄, LiTa at 0.4 Å, Ta₂O₂ at 1.4 Å, O₂ at 1.7 Å", "on_the_relaxed_bare_face": "each element's outermost atom lies at a depth of 0.0 Å for O, 0.4 Å for Li and 0.9 Å for Ta", "hse06_gap_eV": 4.91, "r2scan_rvv10_gap_without_spin_orbit_coupling_eV": 3.9, "spin_orbit_coupling_included": true, "bare_ionisation_energy_eV": 8.94, "bare_electron_affinity_eV": 4.03}, "film": {"formula": "HgI2", "space_group": "P4_2/nmc", "lattice_lengths_A": [4.403, 4.403, 12.571], "face": "(001)", "cells_in_the_ending": 1, "outer_planes_before_relaxing": "I, Hg at 1.8 Å", "on_the_relaxed_bare_face": "each element's outermost atom lies at a depth of 0.0 Å for I and 1.8 Å for Hg", "note": "The lattice lengths are the unstrained crystal's, and the bare levels the strained film's.", "hse06_gap_eV": 1.77, "r2scan_rvv10_gap_without_spin_orbit_coupling_eV": 1.47, "spin_orbit_coupling_included": true, "bare_ionisation_energy_eV": 6.25, "bare_electron_affinity_eV": 4.48}, "fit": "5 cells of HgI₂(001) on 2 of LiTa₃O₈(010), with [2-10] along [100], in 94.3 Å² and 252 atoms; the film is strained by +2.2% and −4.7% in the plane and +2.1% along its normal", "values": {"valence_offset_eV": 1.4, "conduction_offset_eV": -1.73, "work_of_separation_J_per_m2": 0.25, "shortest_distance_across_A": 2.77, "interface_dipole_eV": -1.28, "alignment": "straddling (type I), with the lower conduction edge in HgI₂ and the higher valence edge in HgI₂"}, "standard_errors": {}, "definitions": {"valence_offset_eV": "The film's valence edge less the substrate's.", "conduction_offset_eV": "The film's conduction edge less the substrate's.", "work_of_separation_J_per_m2": "The energy to part the interface into two relaxed slabs, with the film still strained.", "shortest_distance_across_A": "The shortest distance between an atom of the substrate and one of the film.", "interface_dipole_eV": "How far joining raises the film's levels against the substrate's, from where a common vacuum level puts them."}, "search": ["the learned potential PET-MAD, with D3's dispersion, relaxed 32 placings, and has a work of separation of 0.24 J/m² for this one", "LiTa₃O₈ ends, before relaxing and in one cell of its face, in O₄, LiTa at 0.4 Å, Ta₂O₂ at 1.4 Å, O₂ at 1.7 Å", "HgI₂ ends, before relaxing and in one cell of its face, in I, Hg at 1.8 Å"], "other_endings": [], "bonding": "shortest distance across 2.77 Å (I–O, the film's atom first); contacts within 1.17 times their covalent radii and 0.7 Å of both atoms' shortest: I–Ta 2.1 per nm² at 3.06–3.17 Å", "structure": {"cell_A": [[-0.126, 9.384, 0.0], [-10.054, 0.0, 0.0], [0.0, 0.0, 60.48]], "symbols": "O O O O Ta Li Ta Ta O O O O O O O O Ta Ta Li Ta O O O O O O O O Ta Li Ta Ta O O O O O O O O Ta Ta Li Ta O O O O O O O O Ta Li Ta Ta O O O O O O O O Ta Ta Li Ta O O O O O O O O Ta Li Ta Ta O O O O O O O O Ta Ta Li Ta O O O O O O O O Ta Li Ta Ta O O O O O O O O Ta Ta Li Ta O O O O O O O O Ta Li Ta Ta O O O O O O O O Ta Ta Li Ta O O O O O O O O Ta Li Ta Ta O O O O O O O O Ta Ta Li Ta O O O O O O O O Ta Li Ta Ta O O O O O O O O Ta Ta Li Ta O O O O I Hg I I Hg I I Hg I I Hg I I Hg I I Hg I I Hg I I Hg I I Hg I I Hg I I Hg I I Hg I I Hg I I Hg I I Hg I I Hg I I Hg I I Hg I I Hg I I Hg I", "substrate_atoms": 192, "positions_from_the_learned_potential_A": [[-4.62, 5.91, 6.77], [-3.06, 3.48, 6.77], [-2.68, 8.29, 6.86], [-4.99, 1.09, 6.86], [-1.38, 9.38, 7.65], [-1.32, 4.69, 7.2], [-3.75, 6.87, 7.95], [-3.92, 2.51, 7.95], [-0.29, 8.11, 8.45], [-2.35, 1.28, 8.45], [-2.11, 6.03, 8.44], [-0.53, 3.36, 8.44], [-3.04, 3.36, 9.59], [-4.63, 6.02, 9.59], [-4.86, 1.16, 9.7], [-2.81, 8.23, 9.7], [-1.4, 2.51, 10.04], [-1.24, 6.87, 10.03], [-3.83, 4.69, 10.83], [-3.9, 9.38, 10.91], [-2.21, 1.16, 11.14], [-0.42, 8.22, 11.13], [-0.56, 3.63, 11.27], [-2.08, 5.76, 11.26], [-4.53, 1.09, 12.47], [-3.13, 8.29, 12.47], [-2.94, 3.6, 12.68], [-4.72, 5.79, 12.68], [-1.32, 4.69, 12.79], [-1.26, -0.0, 12.92], [-3.82, 2.25, 13.75], [-3.85, 7.13, 13.75], [-0.46, 3.44, 14.03], [-2.18, 5.94, 14.03], [-2.2, 1.35, 14.17], [-0.44, 8.03, 14.17], [-2.96, 8.03, 15.32], [-4.71, 1.35, 15.32], [-4.7, 5.94, 15.46], [-2.97, 3.44, 15.46], [-1.34, 7.13, 15.74], [-1.3, 2.25, 15.74], [-3.77, -0.0, 16.57], [-3.83, 4.69, 16.7], [-2.21, 5.79, 16.81], [-0.43, 3.6, 16.81], [-0.62, 8.29, 17.02], [-2.02, 1.09, 17.02], [-4.6, 5.79, 18.22], [-3.07, 3.6, 18.22], [-3.01, 8.29, 18.43], [-4.66, 1.1, 18.43], [-1.26, -0.0, 18.54], [-1.32, 4.69, 18.67], [-3.88, 6.95, 19.5], [-3.79, 2.44, 19.5], [-0.52, 8.14, 19.78], [-2.12, 1.25, 19.78], [-2.26, 6.04, 19.92], [-0.38, 3.34, 19.92], [-2.89, 3.34, 21.07], [-4.77, 6.04, 21.07], [-4.63, 1.25, 21.21], [-3.03, 8.14, 21.21], [-1.27, 2.44, 21.49], [-1.37, 6.95, 21.49], [-3.83, 4.69, 22.32], [-3.77, -0.0, 22.45], [-2.15, 1.1, 22.56], [-0.49, 8.29, 22.56], [-0.56, 3.6, 22.77], [-2.08, 5.79, 22.77], [-4.55, 1.07, 23.98], [-3.13, 8.31, 23.98], [-2.93, 3.58, 24.17], [-4.74, 5.81, 24.18], [-1.32, 4.69, 24.32], [-1.38, 9.37, 24.49], [-3.81, 2.24, 25.22], [-3.86, 7.15, 25.23], [-0.39, 3.48, 25.53], [-2.25, 5.91, 25.52], [-2.17, 1.4, 25.68], [-0.46, 7.99, 25.68], [-2.99, 8.03, 26.81], [-4.66, 1.33, 26.81], [-4.77, 5.88, 26.97], [-2.93, 3.5, 26.96], [-1.36, 7.18, 27.31], [-1.27, 2.22, 27.3], [-3.87, 9.37, 27.92], [-3.84, 4.7, 28.03], [-2.33, 5.83, 28.4], [-0.33, 3.59, 28.43], [-0.51, 8.23, 28.45], [-2.13, 1.17, 28.44], [-9.64, 5.91, 6.77], [-8.09, 3.48, 6.77], [-7.7, 8.29, 6.86], [-10.02, 1.09, 6.86], [-6.41, 9.38, 7.65], [-6.35, 4.69, 7.2], [-8.78, 6.87, 7.95], [-8.94, 2.51, 7.95], [-5.31, 8.11, 8.45], [-7.38, 1.28, 8.45], [-7.14, 6.03, 8.44], [-5.55, 3.36, 8.44], [-8.06, 3.36, 9.59], [-9.66, 6.02, 9.59], [-9.88, 1.16, 9.7], [-7.84, 8.23, 9.7], [-6.43, 2.51, 10.04], [-6.27, 6.87, 10.03], [-8.86, 4.69, 10.83], [-8.92, 9.38, 10.91], [-7.24, 1.16, 11.14], [-5.45, 8.22, 11.13], [-5.58, 3.63, 11.27], [-7.11, 5.76, 11.26], [-9.56, 1.09, 12.47], [-8.16, 8.29, 12.47], [-7.97, 3.6, 12.68], [-9.75, 5.79, 12.68], [-6.35, 4.69, 12.79], [-6.28, -0.0, 12.92], [-8.84, 2.25, 13.75], [-8.88, 7.13, 13.75], [-5.48, 3.44, 14.03], [-7.21, 5.94, 14.03], [-7.22, 1.35, 14.17], [-5.47, 8.03, 14.17], [-7.98, 8.03, 15.32], [-9.74, 1.35, 15.32], [-9.72, 5.94, 15.46], [-8.0, 3.44, 15.46], [-6.36, 7.13, 15.74], [-6.33, 2.25, 15.74], [-8.92, 9.38, 16.57], [-8.86, 4.69, 16.7], [-7.24, 5.79, 16.81], [-5.46, 3.6, 16.81], [-5.65, 8.29, 17.02], [-7.05, 1.09, 17.02], [-9.62, 5.79, 18.22], [-8.1, 3.6, 18.22], [-8.03, 8.29, 18.43], [-9.69, 1.1, 18.43], [-6.28, -0.0, 18.54], [-6.35, 4.69, 18.67], [-8.91, 6.95, 19.5], [-8.81, 2.44, 19.5], [-5.55, 8.14, 19.78], [-7.15, 1.25, 19.78], [-7.29, 6.04, 19.92], [-5.41, 3.34, 19.92], [-7.92, 3.34, 21.07], [-9.8, 6.04, 21.07], [-9.66, 1.25, 21.21], [-8.06, 8.14, 21.21], [-6.3, 2.44, 21.49], [-6.39, 6.95, 21.49], [-8.86, 4.69, 22.32], [-8.92, 9.38, 22.45], [-7.17, 1.1, 22.56], [-5.52, 8.29, 22.56], [-5.58, 3.6, 22.77], [-7.11, 5.79, 22.77], [-9.58, 1.07, 23.98], [-8.15, 8.31, 23.98], [-7.96, 3.58, 24.17], [-9.76, 5.81, 24.17], [-6.34, 4.69, 24.32], [-6.4, 9.37, 24.5], [-8.83, 2.23, 25.22], [-8.88, 7.14, 25.23], [-5.42, 3.47, 25.53], [-7.26, 5.9, 25.55], [-7.2, 1.38, 25.68], [-5.5, 7.99, 25.71], [-8.02, 8.04, 26.83], [-9.69, 1.36, 26.82], [-9.77, 5.89, 26.97], [-7.93, 3.48, 26.95], [-6.41, 7.17, 27.33], [-6.29, 2.18, 27.31], [-8.82, 0.0, 27.94], [-8.85, 4.66, 28.02], [-7.42, 5.86, 28.47], [-5.32, 3.53, 28.41], [-5.51, 8.15, 28.51], [-7.15, 1.18, 28.48], [-7.65, 6.03, 53.71], [-8.65, 7.92, 51.88], [-6.66, 8.87, 50.11], [-7.63, 6.05, 47.38], [-5.64, 7.01, 45.62], [-6.67, 8.88, 43.79], [-7.65, 6.07, 40.98], [-8.66, 7.95, 39.15], [-6.67, 8.89, 37.38], [-7.67, 6.11, 34.48], [-5.85, 6.57, 32.48], [-6.45, 8.95, 31.0], [-3.65, 7.91, 53.71], [-4.53, 0.42, 51.88], [-2.54, 1.36, 50.11], [-3.63, 7.93, 47.38], [-1.64, 8.89, 45.62], [-2.55, 1.37, 43.79], [-3.65, 7.94, 40.98], [-4.53, 0.45, 39.15], [-2.54, 1.38, 37.38], [-3.9, 7.94, 34.54], [-1.73, 8.37, 32.99], [-2.26, 1.34, 31.29], [-5.59, 2.28, 53.71], [-6.59, 4.17, 51.88], [-4.6, 5.12, 50.11], [-5.57, 2.3, 47.38], [-3.58, 3.26, 45.62], [-4.61, 5.13, 43.79], [-5.59, 2.31, 40.98], [-6.6, 4.2, 39.15], [-4.6, 5.13, 37.38], [-5.85, 2.47, 34.68], [-3.51, 2.44, 33.36], [-3.97, 5.07, 31.09], [-1.59, 4.16, 53.71], [-2.59, 6.05, 51.88], [-0.6, 6.99, 50.11], [-1.57, 4.18, 47.38], [-9.64, 5.14, 45.62], [-0.61, 7.01, 43.79], [-1.59, 4.19, 40.98], [-2.6, 6.08, 39.15], [-0.61, 7.01, 37.38], [-1.6, 4.27, 34.65], [-9.73, 4.64, 32.73], [-0.18, 7.03, 31.2], [-9.58, 0.4, 53.71], [-0.53, 2.29, 51.88], [-8.6, 3.24, 50.11], [-9.56, 0.42, 47.38], [-7.58, 1.38, 45.62], [-8.6, 3.25, 43.79], [-9.58, 0.44, 40.98], [-0.54, 2.32, 39.15], [-8.6, 3.26, 37.38], [-9.75, 0.53, 34.74], [-7.57, 0.52, 33.15], [-8.1, 3.4, 30.88]], "relaxed_positions_A": [[-4.62, 5.91, 6.77], [-3.06, 3.48, 6.77], [-2.68, 8.29, 6.86], [-4.99, 1.09, 6.86], [-1.38, 9.38, 7.65], [-1.32, 4.69, 7.2], [-3.75, 6.87, 7.95], [-3.92, 2.51, 7.95], [-0.29, 8.11, 8.45], [-2.35, 1.28, 8.45], [-2.11, 6.03, 8.44], [-0.53, 3.36, 8.44], [-3.04, 3.36, 9.59], [-4.63, 6.02, 9.59], [-4.86, 1.16, 9.7], [-2.81, 8.23, 9.7], [-1.4, 2.51, 10.04], [-1.24, 6.87, 10.03], [-3.83, 4.69, 10.83], [-3.9, 9.38, 10.91], [-2.21, 1.16, 11.14], [-0.42, 8.22, 11.13], [-0.56, 3.63, 11.27], [-2.08, 5.76, 11.26], [-4.53, 1.09, 12.47], [-3.13, 8.29, 12.47], [-2.94, 3.6, 12.68], [-4.72, 5.79, 12.68], [-1.32, 4.69, 12.79], [-1.26, 0.0, 12.92], [-3.82, 2.25, 13.75], [-3.85, 7.13, 13.75], [-0.46, 3.44, 14.03], [-2.18, 5.94, 14.03], [-2.2, 1.35, 14.17], [-0.44, 8.03, 14.17], [-2.96, 8.03, 15.32], [-4.71, 1.35, 15.32], [-4.7, 5.94, 15.46], [-2.97, 3.44, 15.46], [-1.34, 7.13, 15.74], [-1.3, 2.25, 15.74], [-3.77, 0.0, 16.57], [-3.83, 4.69, 16.7], [-2.21, 5.79, 16.81], [-0.43, 3.6, 16.81], [-0.62, 8.29, 17.02], [-2.02, 1.09, 17.02], [-4.6, 5.79, 18.22], [-3.07, 3.6, 18.22], [-3.01, 8.29, 18.43], [-4.66, 1.1, 18.43], [-1.26, 0.0, 18.54], [-1.32, 4.69, 18.67], [-3.88, 6.95, 19.5], [-3.79, 2.44, 19.5], [-0.52, 8.14, 19.78], [-2.12, 1.25, 19.78], [-2.26, 6.04, 19.92], [-0.38, 3.34, 19.92], [-2.89, 3.34, 21.07], [-4.77, 6.04, 21.07], [-4.63, 1.25, 21.21], [-3.03, 8.14, 21.21], [-1.27, 2.44, 21.49], [-1.37, 6.95, 21.49], [-3.83, 4.69, 22.32], [-3.77, 0.0, 22.45], [-2.15, 1.1, 22.56], [-0.49, 8.29, 22.56], [-0.56, 3.6, 22.77], [-2.08, 5.79, 22.77], [-4.54, 1.08, 23.98], [-3.13, 8.3, 23.98], [-2.93, 3.58, 24.19], [-4.74, 5.81, 24.19], [-1.32, 4.7, 24.31], [-1.38, 9.38, 24.44], [-3.81, 2.24, 25.24], [-3.86, 7.16, 25.24], [-0.4, 3.48, 25.53], [-2.24, 5.91, 25.53], [-2.18, 1.4, 25.68], [-0.45, 8.0, 25.69], [-2.99, 8.03, 26.83], [-4.67, 1.33, 26.83], [-4.76, 5.88, 26.98], [-2.93, 3.5, 26.99], [-1.35, 7.19, 27.32], [-1.28, 2.22, 27.3], [-3.87, 9.38, 27.93], [-3.85, 4.71, 28.06], [-2.32, 5.83, 28.41], [-0.34, 3.59, 28.43], [-0.52, 8.24, 28.46], [-2.13, 1.18, 28.45], [-9.64, 5.91, 6.77], [-8.09, 3.48, 6.77], [-7.7, 8.29, 6.86], [-10.02, 1.09, 6.86], [-6.41, 9.38, 7.65], [-6.35, 4.69, 7.2], [-8.78, 6.87, 7.95], [-8.94, 2.51, 7.95], [-5.31, 8.11, 8.45], [-7.38, 1.28, 8.45], [-7.14, 6.03, 8.44], [-5.55, 3.36, 8.44], [-8.06, 3.36, 9.59], [-9.66, 6.02, 9.59], [-9.88, 1.16, 9.7], [-7.84, 8.23, 9.7], [-6.43, 2.51, 10.04], [-6.27, 6.87, 10.03], [-8.86, 4.69, 10.83], [-8.92, 9.38, 10.91], [-7.24, 1.16, 11.14], [-5.45, 8.22, 11.13], [-5.58, 3.63, 11.27], [-7.11, 5.76, 11.26], [-9.56, 1.09, 12.47], [-8.16, 8.29, 12.47], [-7.97, 3.6, 12.68], [-9.75, 5.79, 12.68], [-6.35, 4.69, 12.79], [-6.28, 0.0, 12.92], [-8.84, 2.25, 13.75], [-8.88, 7.13, 13.75], [-5.48, 3.44, 14.03], [-7.21, 5.94, 14.03], [-7.22, 1.35, 14.17], [-5.47, 8.03, 14.17], [-7.98, 8.03, 15.32], [-9.74, 1.35, 15.32], [-9.72, 5.94, 15.46], [-8.0, 3.44, 15.46], [-6.36, 7.13, 15.74], [-6.33, 2.25, 15.74], [-8.92, 9.38, 16.57], [-8.86, 4.69, 16.7], [-7.24, 5.79, 16.81], [-5.46, 3.6, 16.81], [-5.65, 8.29, 17.02], [-7.05, 1.09, 17.02], [-9.62, 5.79, 18.22], [-8.1, 3.6, 18.22], [-8.03, 8.29, 18.43], [-9.69, 1.1, 18.43], [-6.28, 0.0, 18.54], [-6.35, 4.69, 18.67], [-8.91, 6.95, 19.5], [-8.81, 2.44, 19.5], [-5.55, 8.14, 19.78], [-7.15, 1.25, 19.78], [-7.29, 6.04, 19.92], [-5.41, 3.34, 19.92], [-7.92, 3.34, 21.07], [-9.8, 6.04, 21.07], [-9.66, 1.25, 21.21], [-8.06, 8.14, 21.21], [-6.3, 2.44, 21.49], [-6.39, 6.95, 21.49], [-8.86, 4.69, 22.32], [-8.92, 9.38, 22.45], [-7.17, 1.1, 22.56], [-5.52, 8.29, 22.56], [-5.58, 3.6, 22.77], [-7.11, 5.79, 22.77], [-9.57, 1.08, 23.98], [-8.15, 8.3, 23.98], [-7.96, 3.58, 24.19], [-9.76, 5.8, 24.19], [-6.35, 4.69, 24.32], [-6.41, 9.38, 24.45], [-8.84, 2.23, 25.23], [-8.88, 7.15, 25.25], [-5.43, 3.47, 25.53], [-7.26, 5.91, 25.56], [-7.21, 1.38, 25.69], [-5.49, 7.99, 25.72], [-8.01, 8.04, 26.85], [-9.69, 1.37, 26.84], [-9.76, 5.89, 26.99], [-7.94, 3.5, 26.97], [-6.4, 7.17, 27.34], [-6.29, 2.19, 27.32], [-8.82, 0.01, 27.94], [-8.85, 4.66, 28.05], [-7.41, 5.85, 28.48], [-5.33, 3.53, 28.43], [-5.51, 8.15, 28.52], [-7.15, 1.18, 28.5], [-7.67, 6.05, 53.75], [-8.67, 7.94, 51.92], [-6.68, 8.89, 50.16], [-7.65, 6.07, 47.42], [-5.66, 7.03, 45.66], [-6.69, 8.9, 43.83], [-7.67, 6.08, 41.02], [-8.68, 7.97, 39.19], [-6.69, 8.9, 37.43], [-7.63, 6.06, 34.48], [-5.85, 6.6, 32.45], [-6.45, 8.97, 31.0], [-3.67, 7.93, 53.75], [-4.55, 0.43, 51.92], [-2.56, 1.38, 50.16], [-3.65, 7.95, 47.42], [-1.66, 8.91, 45.66], [-2.57, 1.39, 43.83], [-3.67, 7.96, 41.02], [-4.55, 0.46, 39.19], [-2.56, 1.4, 37.43], [-3.89, 7.9, 34.55], [-1.76, 8.39, 32.97], [-2.25, 1.35, 31.29], [-5.61, 2.3, 53.75], [-6.61, 4.18, 51.92], [-4.62, 5.13, 50.16], [-5.59, 2.32, 47.42], [-3.6, 3.28, 45.66], [-4.63, 5.14, 43.83], [-5.61, 2.33, 41.02], [-6.62, 4.22, 39.19], [-4.62, 5.15, 37.43], [-5.85, 2.43, 34.7], [-3.55, 2.44, 33.35], [-3.96, 5.08, 31.09], [-1.61, 4.17, 53.75], [-2.61, 6.06, 51.92], [-0.62, 7.01, 50.16], [-1.59, 4.19, 47.42], [-9.66, 5.15, 45.66], [-0.63, 7.02, 43.83], [-1.61, 4.21, 41.02], [-2.62, 6.09, 39.19], [-0.63, 7.03, 37.43], [-1.6, 4.25, 34.64], [-9.72, 4.63, 32.74], [-0.16, 7.03, 31.25], [-9.6, 0.42, 53.75], [-0.55, 2.31, 51.92], [-8.61, 3.26, 50.16], [-9.58, 0.44, 47.42], [-7.6, 1.4, 45.66], [-8.62, 3.27, 43.83], [-9.6, 0.45, 41.02], [-0.56, 2.34, 39.19], [-8.62, 3.27, 37.43], [-9.75, 0.52, 34.76], [-7.61, 0.46, 33.16], [-8.09, 3.43, 30.87]], "largest_force_eV_per_A": 0.032}, "notes_on_the_results": {"warnings": ["The crystals have begun to react or mix, and the values include that. These atoms have lost at least half of their shortest bonds to their own crystal, and are bonded to the other: 1 I of HgI₂ (from Hg to Ta)."]}, "run_times": ["structure search with the learned potential PET-MAD and D3 (252 atoms): 602 s on 16 vCPUs (Intel Xeon).", "r²SCAN+rVV10 potentials and edges of a bulk crystal in our DFT code, 2 runs (6 to 24 atoms): 5 to 10 s each on 16 vCPUs (AMD EPYC).", "HSE06 band edges of a bulk crystal in our DFT code (24 atoms): 12 s on 60 vCPUs (AMD EPYC).", "HSE06 band edges of a bulk crystal in our DFT code (6 atoms): 13 s on 16 vCPUs (AMD EPYC).", "r²SCAN+rVV10 relaxation of a slab in our DFT code, 3 runs (60 to 252 atoms): 32 to 600 s each on 16 vCPUs (AMD EPYC).", "r²SCAN+rVV10 single point of a slab in our DFT code, 3 runs (60 to 252 atoms): 25 to 202 s each on 16 vCPUs (AMD EPYC)."]}